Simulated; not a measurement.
{"material": "I-42m Zr₃GeO₈(001) on Fm-3m ScN(100)", "family": "junctions of semiconductors and insulators", "design": {"substrate": "ScN", "film": "Zr3GeO8", "fit": 1}, "method": "One abrupt interface between two stoichiometric slabs in vacuum, at 0 K, with the film strained to the substrate. Indices are on the axes of each space group's standard setting. Each crystal was relaxed beforehand in r²SCAN+rVV10 in VASP. The learned potential PET-MAD ranked its faces and endings, and with D3 chose the arrangement, and but for magnetic metals and some other magnets set the film's thinning and inner displacements and each slab's far face, which DFT holds as they are. r²SCAN+rVV10 in our DFT code (PAW, 480 eV, dipole correction) relaxed up to 6 Å on each side of the interface, and the same atoms of each slab alone, for up to three pairs of endings. The values are those of the pair with the highest work of separation less the cost of its two cuts, which is the potential's less what the bare slabs gain in DFT. Band edges are those of the unstrained bulk crystals in HSE06, plus any spin–orbit shift from r²SCAN in VASP, lined up by the atoms' potentials in each slab's middle, and followed to the interface along any field there.", "check_against_measurements": {"summary": "The valence offsets were compared with published measurements on 103 pairs, whatever face was measured, and the conduction offsets on 40, many of them derived from measured gaps. They were 0.91 and 0.93 eV off (root mean square). Half of the valence offsets were within 0.38 eV, but 19 missed by over 1 eV, and the worst by 3.9 eV. Sorted afterwards, those with a face that is said to be made neutral by a partly filled plane, or with a warning of a field, did no better than predicting no change, and those with a gap of over 6 eV were about 1.2 eV off. The work and the dipole are unchecked. About a fifth of the library was added after this comparison: most of its magnets, ordered alloys and semimetals, every crystal of over 24 atoms, and those with Pr, Nd or a noble gas.", "properties": {"valence offset": {"bar": "missed, with a mean error in a change of 0.92 eV, against a bar of 0.35 and 1.76 for predicting no change", "least_change_taken_as_resolved": "0.95 eV"}, "conduction offset": {"bar": "missed, with a mean error in a change of 0.70 eV, against a bar of 0.35 and 1.42 for predicting no change", "least_change_taken_as_resolved": "0.95 eV"}}}, "known_limit": "Our DFT code often warns that a k-mesh, which is shifted off Γ, lacks the crystal's symmetry. For 107 bulk crystals with that warning, the HSE06 gaps were within 0.1 eV of VASP's. Its effect on the slabs is untested.", "warnings": ["Nothing tests how far the two crystals would react in time, or whether this interface could be grown. Other faces, endings or oxygen contents can give very different values."], "caution": "Some of these results are doubtful; see the notes after them.", "substrate": {"formula": "ScN", "space_group": "Fm-3m", "lattice_lengths_A": [4.503, 4.503, 4.503], "face": "(100)", "cells_in_the_ending": 1, "outer_planes_before_relaxing": "ScN, ScN at 2.3 Å", "on_the_relaxed_bare_face": "each element's outermost atom lies at a depth of 0.0 Å for N and 0.0 Å for Sc", "hse06_gap_eV": 0.92, "r2scan_rvv10_gap_without_spin_orbit_coupling_eV": 0.32, "spin_orbit_coupling_included": false, "bare_ionisation_energy_eV": 4.23, "bare_electron_affinity_eV": 3.3}, "film": {"formula": "Zr3GeO8", "space_group": "I-42m", "lattice_lengths_A": [5.009, 5.009, 10.454], "face": "(001)", "cells_in_the_ending": 1, "outer_planes_before_relaxing": "O₂, Zr₂ at 1.0 Å, O₂ at 1.9 Å, O₂ at 2.6 Å", "on_the_relaxed_bare_face": "each element's outermost atom lies at a depth of 0.0 Å for O, 0.9 Å for Zr and 3.6 Å for Ge", "note": "The lattice lengths are the unstrained crystal's, and the bare levels the strained film's.", "hse06_gap_eV": 5.72, "r2scan_rvv10_gap_without_spin_orbit_coupling_eV": 4.58, "spin_orbit_coupling_included": true, "bare_ionisation_energy_eV": 8.75, "bare_electron_affinity_eV": 3.04}, "fit": "2 cells of Zr₃GeO₈(001) on 5 of ScN(100), with [110] along [01-3], in 50.7 Å² and 196 atoms; the film is strained by +0.5% and +0.5% in the plane and −0.2% along its normal", "values": {"valence_offset_eV": -2.91, "conduction_offset_eV": 1.88, "work_of_separation_J_per_m2": 1.56, "shortest_distance_across_A": 2.03, "interface_dipole_eV": 1.62, "alignment": "straddling (type I), with the lower conduction edge in ScN and the higher valence edge in ScN"}, "standard_errors": {}, "definitions": {"valence_offset_eV": "The film's valence edge less the substrate's.", "conduction_offset_eV": "The film's conduction edge less the substrate's.", "work_of_separation_J_per_m2": "The energy to part the interface into two relaxed slabs, with the film still strained.", "shortest_distance_across_A": "The shortest distance between an atom of the substrate and one of the film.", "interface_dipole_eV": "How far joining raises the film's levels against the substrate's, from where a common vacuum level puts them."}, "search": ["the learned potential PET-MAD, with D3's dispersion, relaxed 32 placings of 2 pairs of endings, and has a work of separation of 1.75 J/m² for this one", "ScN ends, before relaxing and in one cell of its face, in ScN, ScN at 2.3 Å", "Zr₃GeO₈ ends, before relaxing and in one cell of its face, in O₂, Zr₂ at 1.0 Å, O₂ at 1.9 Å, O₂ at 2.6 Å"], "other_endings": ["in the same DFT with Zr₃GeO₈ ending in O₂, ZrGe at 0.9 Å, O₂ at 1.9 Å, O₂ at 2.6 Å, which ranks 0.34 J/m² behind: valence offset −3.26 eV, conduction offset +1.53 eV, dipole +1.16 eV and work of separation 1.23 J/m², with a bare ionisation energy of 8.65 eV for Zr₃GeO₈ and Ge–N nearest across (its joined cell's furthest atom, of O, moved 1.52 Å; less sure, for a rearranged joined cell)"], "bonding": "shortest distance across 2.03 Å (O–Sc, the film's atom first); contacts within 1.17 times their covalent radii and 0.7 Å of both atoms' shortest: O–Sc 9.9 per nm² at 2.03–2.18 Å, Zr–N 5.9 per nm² at 2.34–2.46 Å", "structure": {"cell_A": [[3.184, 6.369, 0.0], [-6.369, 3.184, 0.0], [0.0, 0.0, 56.0]], "symbols": "Sc N Sc N Sc N Sc N Sc N Sc N Sc N Sc N Sc N Sc N Sc N Sc N Sc N Sc N Sc N Sc N Sc N Sc N Sc N Sc N Sc N Sc N Sc N Sc N Sc N Sc N Sc N Sc N Sc N Sc N Sc N Sc N Sc N Sc N Sc N Sc N Sc N Sc N Sc N Sc N Sc N Sc N Sc N Sc N Sc N Sc N Sc N Sc N Sc N Sc N O O Zr Ge O O O O Zr Zr O O O O Zr Ge O O O O Zr Zr O O O O Zr Ge O O O O Zr Zr O O O O Zr Ge O O O O Zr Zr O O O O Zr Ge O O O O Zr Zr O O O O Zr Ge O O O O Zr Zr O O O O Zr Ge O O O O Zr Zr O O O O Zr Ge O O O O Zr Zr O O", "substrate_atoms": 100, "positions_from_the_learned_potential_A": [[-1.59, 4.78, 6.99], [-3.18, 3.18, 6.96], [-3.18, 3.18, 9.16], [-1.59, 4.78, 9.14], [-1.59, 4.78, 11.38], [-3.18, 3.18, 11.38], [-3.18, 3.18, 13.63], [-1.59, 4.78, 13.63], [-1.59, 4.78, 15.88], [-3.18, 3.18, 15.88], [-3.18, 3.18, 18.13], [-1.59, 4.78, 18.13], [-1.59, 4.78, 20.38], [-3.18, 3.18, 20.38], [-3.19, 3.19, 22.61], [-1.6, 4.77, 22.6], [-1.61, 4.78, 24.85], [-3.2, 3.18, 24.86], [-3.15, 3.14, 27.11], [-1.61, 4.73, 27.09], [-1.59, 7.96, 6.99], [-3.18, 6.37, 6.96], [-3.18, 6.37, 9.16], [-1.59, 7.96, 9.14], [-1.59, 7.96, 11.38], [-3.18, 6.37, 11.38], [-3.18, 6.37, 13.63], [-1.59, 7.96, 13.63], [-1.59, 7.96, 15.88], [-3.18, 6.37, 15.88], [-3.18, 6.37, 18.13], [-1.59, 7.96, 18.13], [-1.59, 7.96, 20.38], [-3.18, 6.37, 20.38], [-3.19, 6.36, 22.61], [-1.59, 7.96, 22.61], [-1.58, 7.95, 24.83], [-3.17, 6.36, 24.82], [-3.22, 6.38, 27.05], [-1.56, 7.93, 27.22], [-4.78, 4.78, 6.99], [-3.18, 9.55, 6.96], [-6.37, 3.18, 9.16], [-4.78, 4.78, 9.14], [-4.78, 4.78, 11.38], [0.0, 0.0, 11.38], [-6.37, 3.18, 13.63], [-4.78, 4.78, 13.63], [-4.78, 4.78, 15.88], [-6.37, 3.18, 15.88], [-6.37, 3.18, 18.13], [-4.78, 4.78, 18.13], [-4.78, 4.78, 20.38], [-6.37, 3.18, 20.38], [-6.36, 3.19, 22.61], [-4.77, 4.78, 22.6], [-4.78, 4.77, 24.85], [-6.34, 3.18, 24.81], [-0.02, 0.02, 27.0], [-4.84, 4.83, 27.09], [1.59, 4.78, 6.99], [0.0, 3.18, 6.96], [0.0, 3.18, 9.16], [1.59, 4.78, 9.14], [1.59, 4.78, 11.38], [0.0, 3.18, 11.38], [0.0, 3.18, 13.63], [1.59, 4.78, 13.63], [1.59, 4.78, 15.88], [0.0, 3.18, 15.88], [0.0, 3.18, 18.13], [1.59, 4.78, 18.13], [1.59, 4.78, 20.38], [0.0, 3.18, 20.38], [-0.0, 3.19, 22.61], [1.6, 4.78, 22.58], [1.6, 4.78, 24.82], [-0.0, 3.2, 24.8], [-0.03, 3.21, 27.0], [1.63, 4.83, 26.95], [-1.59, 1.59, 6.99], [0.0, 6.37, 6.96], [0.0, 6.37, 9.16], [-1.59, 1.59, 9.14], [-1.59, 1.59, 11.38], [0.0, 6.37, 11.38], [0.0, 6.37, 13.63], [-1.59, 1.59, 13.63], [-1.59, 1.59, 15.88], [0.0, 6.37, 15.88], [0.0, 6.37, 18.13], [-1.59, 1.59, 18.13], [-1.59, 1.59, 20.38], [0.0, 6.37, 20.38], [-0.0, 6.37, 22.61], [-1.6, 1.59, 22.59], [-1.6, 1.6, 24.82], [-0.02, 6.37, 24.81], [0.06, 6.35, 27.03], [-1.6, 1.57, 26.96], [-0.05, 1.41, 49.04], [-3.0, 2.89, 49.04], [-4.71, 3.74, 48.11], [-1.52, 2.15, 48.34], [0.97, 7.14, 47.38], [-0.84, 3.52, 47.39], [-3.48, 3.13, 46.45], [0.44, 1.17, 46.45], [-2.31, 4.53, 45.56], [-0.72, 7.72, 45.57], [1.05, 7.27, 44.64], [-0.89, 3.37, 44.64], [-3.34, 3.06, 43.88], [0.31, 1.21, 43.88], [-1.51, 2.14, 42.94], [-4.7, 3.73, 42.94], [-0.59, 3.96, 42.01], [0.74, 6.69, 42.01], [-0.27, 1.51, 41.28], [-2.76, 2.77, 41.28], [-0.72, 7.71, 40.33], [-2.31, 4.53, 40.33], [-0.55, 4.07, 39.38], [0.7, 6.57, 39.39], [-0.15, 1.47, 38.66], [-2.88, 2.8, 38.66], [-4.7, 3.73, 37.72], [-1.51, 2.14, 37.72], [1.0, 7.15, 36.79], [-0.85, 3.5, 36.79], [-3.45, 3.11, 36.06], [0.42, 1.17, 36.06], [-2.31, 4.53, 35.11], [-0.72, 7.71, 35.11], [1.06, 7.28, 34.21], [-0.87, 3.4, 34.16], [-3.27, 3.05, 33.34], [0.3, 1.2, 33.43], [-1.43, 2.1, 32.57], [-4.68, 3.73, 32.53], [-0.89, 4.05, 31.58], [0.68, 6.73, 31.75], [-0.51, 1.53, 30.82], [-3.18, 3.13, 29.37], [-1.45, 7.96, 29.57], [-1.65, 4.66, 29.62], [-0.01, 3.41, 29.05], [-0.1, 6.33, 29.13], [-1.64, 6.18, 49.04], [1.77, 4.48, 49.04], [0.07, 5.33, 48.11], [-3.12, 6.92, 48.34], [-3.8, 5.55, 47.38], [-2.43, 8.3, 47.39], [1.3, 4.72, 46.45], [-1.16, 5.94, 46.45], [2.47, 6.12, 45.56], [0.88, 2.94, 45.57], [-3.73, 5.68, 44.64], [-2.49, 8.15, 44.64], [1.44, 4.66, 43.88], [-1.29, 5.98, 43.88], [-3.11, 6.91, 42.94], [0.08, 5.32, 42.94], [-2.18, 8.74, 42.01], [-4.04, 5.09, 42.01], [-1.86, 6.29, 41.28], [2.01, 4.36, 41.28], [0.87, 2.94, 40.33], [2.47, 6.12, 40.33], [-2.14, 8.85, 39.38], [-4.08, 4.97, 39.39], [-1.75, 6.25, 38.66], [1.9, 4.39, 38.66], [0.08, 5.32, 37.72], [-3.11, 6.92, 37.72], [-3.77, 5.56, 36.79], [-2.44, 8.28, 36.79], [1.32, 4.7, 36.06], [-1.17, 5.95, 36.06], [2.47, 6.12, 35.11], [0.87, 2.94, 35.11], [-3.77, 5.62, 34.09], [-2.49, 8.2, 34.1], [1.37, 4.61, 33.39], [-1.33, 6.01, 33.52], [-3.14, 6.93, 32.43], [-0.05, 5.29, 32.57], [-2.03, 8.77, 31.51], [-4.13, 5.04, 31.47], [-1.81, 6.38, 30.91], [2.04, 4.45, 30.8], [-5.1, 5.17, 29.55], [1.77, 6.2, 30.06], [-5.96, 3.2, 29.07], [-3.22, 5.95, 29.02]], "relaxed_positions_A": [[-1.59, 4.78, 6.99], [-3.18, 3.18, 6.96], [-3.18, 3.18, 9.16], [-1.59, 4.78, 9.14], [-1.59, 4.78, 11.38], [-3.18, 3.18, 11.38], [-3.18, 3.18, 13.63], [-1.59, 4.78, 13.63], [-1.59, 4.78, 15.88], [-3.18, 3.18, 15.88], [-3.18, 3.18, 18.13], [-1.59, 4.78, 18.13], [-1.59, 4.78, 20.38], [-3.18, 3.18, 20.38], [-3.19, 3.19, 22.62], [-1.6, 4.77, 22.63], [-1.61, 4.77, 24.88], [-3.2, 3.19, 24.9], [-3.17, 3.13, 27.21], [-1.6, 4.72, 27.17], [-1.59, 7.96, 6.99], [-3.18, 6.37, 6.96], [-3.18, 6.37, 9.16], [-1.59, 7.96, 9.14], [-1.59, 7.96, 11.38], [-3.18, 6.37, 11.38], [-3.18, 6.37, 13.63], [-1.59, 7.96, 13.63], [-1.59, 7.96, 15.88], [-3.18, 6.37, 15.88], [-3.18, 6.37, 18.13], [-1.59, 7.96, 18.13], [-1.59, 7.96, 20.38], [-3.18, 6.37, 20.38], [-3.19, 6.37, 22.62], [-1.59, 7.96, 22.63], [-1.58, 7.96, 24.87], [-3.18, 6.36, 24.86], [-3.22, 6.39, 27.06], [-1.6, 7.93, 27.22], [-4.78, 4.78, 6.99], [-3.18, 9.55, 6.96], [-6.37, 3.18, 9.16], [-4.78, 4.78, 9.14], [-4.78, 4.78, 11.38], [0.0, 0.0, 11.38], [-6.37, 3.18, 13.63], [-4.78, 4.78, 13.63], [-4.78, 4.78, 15.88], [-6.37, 3.18, 15.88], [-6.37, 3.18, 18.13], [-4.78, 4.78, 18.13], [-4.78, 4.78, 20.38], [-6.37, 3.18, 20.38], [-6.37, 3.19, 22.62], [-4.77, 4.78, 22.63], [-4.78, 4.77, 24.87], [-6.34, 3.19, 24.85], [-0.02, 0.01, 27.04], [-4.82, 4.84, 27.21], [1.59, 4.78, 6.99], [0.0, 3.18, 6.96], [0.0, 3.18, 9.16], [1.59, 4.78, 9.14], [1.59, 4.78, 11.38], [0.0, 3.18, 11.38], [0.0, 3.18, 13.63], [1.59, 4.78, 13.63], [1.59, 4.78, 15.88], [0.0, 3.18, 15.88], [0.0, 3.18, 18.13], [1.59, 4.78, 18.13], [1.59, 4.78, 20.38], [0.0, 3.18, 20.38], [-0.0, 3.19, 22.62], [1.59, 4.78, 22.61], [1.58, 4.78, 24.85], [-0.0, 3.19, 24.85], [-0.03, 3.22, 27.06], [1.62, 4.85, 27.0], [-1.59, 1.59, 6.99], [0.0, 6.37, 6.96], [0.0, 6.37, 9.16], [-1.59, 1.59, 9.14], [-1.59, 1.59, 11.38], [0.0, 6.37, 11.38], [0.0, 6.37, 13.63], [-1.59, 1.59, 13.63], [-1.59, 1.59, 15.88], [0.0, 6.37, 15.88], [0.0, 6.37, 18.13], [-1.59, 1.59, 18.13], [-1.59, 1.59, 20.38], [0.0, 6.37, 20.38], [-0.0, 6.37, 22.62], [-1.6, 1.59, 22.62], [-1.6, 1.6, 24.87], [-0.03, 6.37, 24.85], [0.04, 6.36, 27.09], [-1.6, 1.56, 27.05], [0.0, 1.38, 49.1], [-2.96, 2.86, 49.1], [-4.66, 3.71, 48.17], [-1.48, 2.12, 48.4], [1.02, 7.12, 47.44], [-0.79, 3.5, 47.44], [-3.43, 3.1, 46.51], [0.48, 1.14, 46.51], [-2.26, 4.5, 45.62], [-0.67, 7.69, 45.63], [1.09, 7.25, 44.7], [-0.85, 3.34, 44.7], [-3.29, 3.04, 43.94], [0.35, 1.18, 43.94], [-1.47, 2.11, 43.0], [-4.65, 3.71, 43.0], [-0.54, 3.94, 42.06], [0.79, 6.66, 42.06], [-0.22, 1.49, 41.34], [-2.72, 2.74, 41.34], [-0.67, 7.69, 40.39], [-2.26, 4.5, 40.39], [-0.5, 4.05, 39.44], [0.75, 6.54, 39.44], [-0.11, 1.45, 38.72], [-2.83, 2.77, 38.72], [-4.65, 3.71, 37.78], [-1.47, 2.11, 37.78], [1.05, 7.12, 36.84], [-0.81, 3.48, 36.85], [-3.41, 3.08, 36.12], [0.47, 1.15, 36.12], [-2.26, 4.5, 35.17], [-0.67, 7.69, 35.17], [1.1, 7.26, 34.29], [-0.82, 3.36, 34.25], [-3.2, 3.09, 33.43], [0.35, 1.14, 33.47], [-1.37, 2.07, 32.62], [-4.6, 3.72, 32.55], [-0.79, 3.97, 31.65], [0.72, 6.69, 31.82], [-0.52, 1.53, 30.84], [-3.21, 3.37, 29.38], [-1.81, 7.76, 29.66], [-1.59, 4.59, 29.62], [0.1, 3.4, 29.12], [-0.19, 6.37, 29.2], [-1.59, 6.16, 49.1], [1.82, 4.45, 49.1], [0.12, 5.31, 48.17], [-3.07, 6.9, 48.4], [-3.76, 5.53, 47.44], [-2.38, 8.27, 47.44], [1.34, 4.69, 46.51], [-1.11, 5.92, 46.51], [2.51, 6.1, 45.62], [0.92, 2.92, 45.63], [-3.68, 5.66, 44.7], [-2.44, 8.12, 44.7], [1.48, 4.63, 43.94], [-1.24, 5.96, 43.94], [-3.06, 6.89, 43.0], [0.12, 5.3, 43.0], [-2.13, 8.71, 42.06], [-3.99, 5.07, 42.06], [-1.82, 6.27, 41.34], [2.06, 4.33, 41.34], [0.92, 2.91, 40.39], [2.51, 6.1, 40.39], [-2.1, 8.83, 39.44], [-4.03, 4.95, 39.44], [-1.7, 6.22, 38.72], [1.95, 4.37, 38.72], [0.12, 5.3, 37.78], [-3.06, 6.89, 37.78], [-3.73, 5.53, 36.84], [-2.4, 8.25, 36.85], [1.37, 4.67, 36.12], [-1.12, 5.93, 36.12], [2.51, 6.1, 35.17], [0.92, 2.91, 35.17], [-3.73, 5.61, 34.18], [-2.44, 8.17, 34.19], [1.4, 4.58, 33.44], [-1.28, 5.98, 33.62], [-3.08, 6.9, 32.52], [-0.03, 5.27, 32.61], [-1.8, 8.68, 31.59], [-4.17, 5.09, 31.53], [-1.81, 6.2, 31.08], [2.34, 4.6, 30.81], [-5.0, 5.08, 29.52], [1.72, 6.28, 30.04], [-5.98, 3.2, 29.12], [-3.1, 6.12, 29.06]], "largest_force_eV_per_A": 0.03}, "notes_on_the_results": {"warnings": ["The joined cell has rearranged, moving an atom of O in Zr₃GeO₈ by 1.7 Å, and another search could end elsewhere."]}, "run_times": ["structure search with the learned potential PET-MAD and D3 (196 atoms): 425 s on 16 vCPUs (AMD EPYC).", "r²SCAN+rVV10 potentials and edges of a bulk crystal in our DFT code, 2 runs (2 to 12 atoms): 3 to 9 s each on 16 vCPUs (AMD EPYC, Intel Xeon).", "HSE06 band edges of a bulk crystal in our DFT code, 2 runs (2 to 12 atoms): 4 to 13 s each on 16 vCPUs (AMD EPYC).", "r²SCAN+rVV10 relaxation of a slab in our DFT code, 5 runs (96 to 196 atoms): 39 to 727 s each on 16 vCPUs (AMD EPYC).", "r²SCAN+rVV10 single point of a slab in our DFT code, 5 runs (96 to 196 atoms): 81 to 452 s each on 16 vCPUs (AMD EPYC)."]}